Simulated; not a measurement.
{"subject": "Diffusion of Si along the Σ3 (110) twist boundary of W (bcc)", "series": ["Solutes and the host's own atoms diffusing along the Σ3 (110) twist boundary of W (bcc), in which the moving element changes", "Diffusion of Si along grain boundaries of W (bcc), in which the boundary changes", "Diffusion of Si along the Σ3 (110) twist boundary of metals, in which the host changes"], "method": "Plane-wave PAW r²SCAN, at a cutoff of 330 eV, with no spin–orbit coupling, zero-point energy, tunnelling or entropy. The periodic cell has 156 sites and one defect, 9.5 Å from its images. Its size is fixed, as are the atoms at its second boundary, 15.9 Å away on one side and 13.4 Å on the other side. The perfect crystal's cell has 128 sites, and meshes that are about as dense. A learned potential proposed the defect's forms and the hops between them, some of several atoms at once, within about 4.5 Å of the boundary. An optimiser of ours then relaxed on r²SCAN's forces the forms that might be lowest, and the forms and saddles of the lowest routes, aiming at 0.03 eV/Å, on 4 k-points and with a Gaussian smearing of 0.25 eV. Those runs had no spin. It passed by those of the host's hops that the potential, corrected by the case's DFT results, put about 0.3 eV or more under their route's top. Hops in which atoms pass from site to site in a ring round the cell were left out. Each relaxed hop was traced from end to end, in steps that move no atom by more than about 1 Å, so a short one may have no points but its ends and its top. No frequencies were calculated. Each energy is a single point on 25 k-points, with a search for lower electronic states, extrapolated from a smearing of 0.15 eV. There the program solves a few k-points and interpolates to the rest, and the search's trials take a coarser mesh. The other methods are such single points on r²SCAN's deciding structures, on 25 k-points, scaled to their own volume of W: PBEsol (330 eV, lengths × 0.9952) and RPBE (330 eV, lengths × 1.0091). Lengths, charges and moments are r²SCAN's. A route is a chain of hops that carries Si on without end, at least partly along the named direction, and its migration barrier is its highest point over that defect's lowest form. A guest and its vacancy or extra atom travel together, within about half the cell's width, so routes on which they part are left out. Each activation energy counts from the lowest state in its own cell, so where the boundary binds the mover it can have a higher one than the crystal and still carry more. An activation energy adds the cost of forming that defect from the lowest state of Si in the same cell, with the host's atoms taken from or given to the perfect crystal.", "known_errors": "In random cases without a gap, a second search, twice as hard and on another potential, changed the easiest direction's value by 0.03 eV on average (2% of the mean value), and by over 0.1 eV in 4 of 32, and the other direction's by 0.02 eV on average (1% of the mean value), and by over 0.1 eV in 3 of 32. In tests, mostly of metals' grain boundaries, a new search in a cell of about twice the area changed the easiest direction's value by 0.15 eV on average (8% of the mean value), and by over 0.1 eV in 7 of 12, and the other direction's by 0.13 eV on average (6% of the mean value), and by over 0.1 eV in 3 of 11. One ordered boundary or interface at 0 K isn't a real one, which is more disordered and has many routes.", "lab_check": "This sort missed its lab check, of activation energies in metals. Differences between guests in one metal were off by 0.41 eV, or 148% of their measured size. Differences between metals' self-diffusion were off by 0.50 eV, or 54% of their measured size. Most guests' measurements are of the triple product, which includes segregation, and were compared with the route's top over the guest in the perfect crystal. The median of three of our higher-energy boundaries stood for a polycrystal. Each was taken in its easiest direction, though a real polycrystal needs the harder ones too.", "clean_boundary": {"method": "r²SCAN", "crystal": "bcc", "sigma": 3, "disorientation_deg": 60.0, "energy_J_m2": 0.885, "excess_volume_A": 0.08, "work_of_separation_J_m2": 6.17, "roomiest_hole_radius_A": 1.96, "roomiest_hole_radius_in_the_bulk_A": 1.77, "repeat_in_coincidence_cells": 1, "found_by": "A search of 3,055 trials on interatomic potentials, ranked by the learned PET-MAD, varied the grains' slide, the boundary's number of atoms and its repeat, at the crystal's composition. r²SCAN relaxed the lowest candidates, and this is the lowest of those that ended soundly, or the simplest that ties with it."}, "in_the_perfect_crystal": [{"defect": "Si on a site", "searched": {"PET-MAD": {"starts": 5, "forms": 1}, "r²SCAN": {"forms": 1}}, "forms": [{"form": "A", "Si": {"neighbours_A": {"W": [2.75, 2.75, 2.75, 2.75, 2.75, 2.75, 2.75, 2.75, 3.14, 3.14, 3.14, 3.14, 3.14, 3.14]}, "next_atom_beyond_those_A": 4.48, "Voronoi_volume_A3": 15.9, "from_the_nearest_W_site_A": 0.0, "Bader_charge_e": -0.4}, "over_the_lowest_form_eV": {"r²SCAN": 0.0}}], "lowest_form_over_the_lowest_state_of_Si_here_eV": {"r²SCAN": 0.0, "PBEsol": 0.0, "RPBE": 0.0}}, {"defect": "Si in place of W, with one W vacancy", "searched": {"PET-MAD": {"starts": 25, "forms": 5, "paths": 8}, "r²SCAN": {"forms": 2, "paths": 2}}, "forms": [{"form": "A", "Si": {"neighbours_A": {"W": [2.7, 2.7, 2.7, 2.8, 2.8, 2.8, 2.91, 3.01, 3.01, 3.01, 3.26, 3.26, 3.26]}, "next_atom_beyond_those_A": 4.3, "Voronoi_volume_A3": 17.7, "from_the_nearest_W_site_A": 0.19, "Bader_charge_e": -0.38}, "emptiest_W_site_before_it_was_emptied": {"neighbours_A": {"W": [2.74, 2.74, 2.74, 2.74, 2.74, 2.74, 2.74, 2.74, 3.17, 3.17, 3.17, 3.17, 3.17, 3.17]}, "next_atom_beyond_those_A": 4.48, "Voronoi_volume_A3": 15.9}, "nearest_atom_to_that_site_now_A": 2.56, "Si_to_that_A": 2.56, "over_the_lowest_form_eV": {"r²SCAN": 0.0}}, {"form": "B", "Si": {"neighbours_A": {"W": [2.72, 2.72, 2.72, 2.72, 2.77, 2.77, 2.77, 2.77, 3.13, 3.13, 3.13, 3.13, 3.18]}, "next_atom_beyond_those_A": 4.43, "Voronoi_volume_A3": 16.1, "from_the_nearest_W_site_A": 0.04, "Bader_charge_e": -0.48}, "emptiest_W_site_before_it_was_emptied": {"neighbours_A": {"W": [2.74, 2.74, 2.74, 2.74, 2.74, 2.74, 2.74, 2.74, 3.17, 3.17, 3.17, 3.17, 3.17, 3.17]}, "next_atom_beyond_those_A": 4.48, "Voronoi_volume_A3": 15.9}, "nearest_atom_to_that_site_now_A": 2.71, "Si_to_that_A": 3.13, "over_the_lowest_form_eV": {"r²SCAN": 0.31}}], "lowest_form_over_the_lowest_state_of_Si_here_eV": {"r²SCAN": 3.23, "PBEsol": 3.13, "RPBE": 2.9}, "main_hops": [{"hop": 1, "between_forms": ["A", "A"], "atoms_that_move_A": [["Si", 2.37]], "Si_at_the_top": {"neighbours_A": {"W": [2.62, 2.62, 2.62, 2.62, 2.62, 2.62]}, "next_atom_beyond_those_A": 3.43, "Voronoi_volume_A3": 19.1, "Bader_charge_e": -0.27}, "top_over_its_two_ends_eV": {"r²SCAN": [0.36, 0.36]}, "top_over_the_lowest_form_eV": {"r²SCAN": 0.36}}, {"hop": 2, "between_forms": ["A", "B"], "atoms_that_move_A": [["W", 2.68]], "W_at_the_top": {"neighbours_A": {"W": [2.64, 2.64, 2.7, 2.72, 2.72], "Si": [2.65]}, "next_atom_beyond_those_A": 3.22, "Voronoi_volume_A3": 19.4, "Bader_charge_e": 0.14}, "top_over_its_two_ends_eV": {"r²SCAN": [2.02, 1.71]}, "top_over_the_lowest_form_eV": {"r²SCAN": 2.02}}], "lowest_route_in_any_direction": {"hops_in_a_repeat": 5, "repeat_A": 2.74, "highest_hop": 2, "migration_barrier_eV": {"r²SCAN": 2.02, "PBEsol": 1.84, "RPBE": 1.79}}}, {"defect": "Si as an interstitial, or on a site beside an interstitial W atom", "not_calculated": "The learned potential put this defect's forms, and any routes that it found, over 1 eV above another's."}], "at_the_boundary": [{"defect": "Si on a site", "searched": {"PET-MAD": {"starts": 28, "forms": 12}, "r²SCAN": {"forms": 4}}, "forms": [{"form": "A", "Si": {"height_A": 1.19, "neighbours_A": {"W": [2.65, 2.69, 2.69, 2.7, 2.74, 2.74, 2.81, 2.83, 3.03, 3.08, 3.1, 3.22, 3.27]}, "next_atom_beyond_those_A": 3.93, "Voronoi_volume_A3": 15.8, "from_the_nearest_W_site_A": 0.09, "Bader_charge_e": -0.44}, "over_the_lowest_form_eV": {"r²SCAN": 0.0}}], "lowest_form_over_the_lowest_state_of_Si_here_eV": {"r²SCAN": 0.0, "PBEsol": 0.0, "RPBE": 0.0}}, {"defect": "Si in place of W, with one W vacancy", "searched": {"PET-MAD": {"starts": 292, "forms": 273, "paths": 744}, "r²SCAN": {"forms": 48, "paths": 37, "further_tops_looked_at": 20}}, "forms": [{"form": "A", "Si": {"height_A": 1.13, "neighbours_A": {"W": [2.63, 2.66, 2.74, 2.78, 2.79, 2.81, 2.91, 2.93, 2.99, 3.04, 3.3, 3.36]}, "next_atom_beyond_those_A": 3.9, "Voronoi_volume_A3": 17.8, "from_the_nearest_W_site_A": 0.31, "Bader_charge_e": -0.43}, "emptiest_W_site_before_it_was_emptied": {"height_A": 1.12, "neighbours_A": {"W": [2.72, 2.72, 2.72, 2.73, 2.74, 2.74, 2.76, 2.8, 3.15, 3.16, 3.17, 3.17, 3.21]}, "next_atom_beyond_those_A": 3.87, "Voronoi_volume_A3": 16.1}, "nearest_atom_to_that_site_now_A": 2.42, "Si_to_that_A": 2.42, "over_the_lowest_form_eV": {"r²SCAN": 0.0}}, {"form": "B", "Si": {"height_A": 0.92, "neighbours_A": {"W": [2.63, 2.64, 2.64, 2.66, 2.67, 2.8, 2.95, 3.12, 3.14]}, "next_atom_beyond_those_A": 3.39, "Voronoi_volume_A3": 18.7, "from_the_nearest_W_site_A": 1.06, "Bader_charge_e": -0.38}, "emptiest_W_site_before_it_was_emptied": {"height_A": 1.12, "neighbours_A": {"W": [2.72, 2.72, 2.72, 2.73, 2.74, 2.74, 2.76, 2.8, 3.15, 3.16, 3.17, 3.17, 3.21]}, "next_atom_beyond_those_A": 3.87, "Voronoi_volume_A3": 16.1}, "nearest_atom_to_that_site_now_A": 1.72, "Si_to_that_A": 1.72, "over_the_lowest_form_eV": {"r²SCAN": 0.08}}, {"form": "C", "Si": {"height_A": 0.92, "neighbours_A": {"W": [2.63, 2.64, 2.64, 2.66, 2.66, 2.8, 2.95, 3.12, 3.14]}, "next_atom_beyond_those_A": 3.39, "Voronoi_volume_A3": 18.7, "from_the_nearest_W_site_A": 1.06, "Bader_charge_e": -0.38}, "emptiest_W_site_before_it_was_emptied": {"height_A": 1.12, "neighbours_A": {"W": [2.72, 2.72, 2.72, 2.73, 2.74, 2.74, 2.76, 2.8, 3.15, 3.16, 3.17, 3.17, 3.21]}, "next_atom_beyond_those_A": 3.87, "Voronoi_volume_A3": 16.1}, "nearest_atom_to_that_site_now_A": 1.72, "Si_to_that_A": 1.72, "over_the_lowest_form_eV": {"r²SCAN": 0.08}}, {"form": "D", "Si": {"height_A": 1.07, "neighbours_A": {"W": [2.63, 2.64, 2.64, 2.65, 2.67, 2.8, 2.92, 3.14, 3.16]}, "next_atom_beyond_those_A": 3.42, "Voronoi_volume_A3": 18.6, "from_the_nearest_W_site_A": 1.08, "Bader_charge_e": -0.38}, "emptiest_W_site_before_it_was_emptied": {"height_A": 1.27, "neighbours_A": {"W": [2.72, 2.72, 2.72, 2.73, 2.74, 2.74, 2.76, 2.8, 3.15, 3.16, 3.17, 3.17, 3.21]}, "next_atom_beyond_those_A": 3.87, "Voronoi_volume_A3": 16.2}, "nearest_atom_to_that_site_now_A": 1.69, "Si_to_that_A": 1.69, "over_the_lowest_form_eV": {"r²SCAN": 0.12}}, {"form": "E", "Si": {"height_A": 1.08, "neighbours_A": {"W": [2.62, 2.63, 2.65, 2.67, 2.67, 2.8, 2.97, 3.11, 3.13]}, "next_atom_beyond_those_A": 3.37, "Voronoi_volume_A3": 18.6, "from_the_nearest_W_site_A": 1.03, "Bader_charge_e": -0.38}, "emptiest_W_site_before_it_was_emptied": {"height_A": 1.27, "neighbours_A": {"W": [2.72, 2.72, 2.72, 2.73, 2.74, 2.74, 2.76, 2.8, 3.15, 3.16, 3.17, 3.17, 3.21]}, "next_atom_beyond_those_A": 3.87, "Voronoi_volume_A3": 16.2}, "nearest_atom_to_that_site_now_A": 1.75, "Si_to_that_A": 1.75, "over_the_lowest_form_eV": {"r²SCAN": 0.12}}, {"form": "F", "Si": {"height_A": 1.27, "neighbours_A": {"W": [2.64, 2.68, 2.69, 2.7, 2.72, 2.79, 2.8, 2.84, 3.02, 3.09, 3.13, 3.17, 3.18]}, "next_atom_beyond_those_A": 3.99, "Voronoi_volume_A3": 15.7, "from_the_nearest_W_site_A": 0.13, "Bader_charge_e": -0.45}, "emptiest_W_site_before_it_was_emptied": {"height_A": 1.12, "neighbours_A": {"W": [2.72, 2.72, 2.72, 2.73, 2.74, 2.74, 2.76, 2.8, 3.15, 3.16, 3.17, 3.17, 3.21]}, "next_atom_beyond_those_A": 3.87, "Voronoi_volume_A3": 16.1}, "nearest_atom_to_that_site_now_A": 2.58, "Si_to_that_A": 3.78, "over_the_lowest_form_eV": {"r²SCAN": 0.51}}, {"form": "G", "Si": {"height_A": 1.18, "neighbours_A": {"W": [2.66, 2.68, 2.68, 2.7, 2.75, 2.77, 2.81, 2.84, 3.03, 3.1, 3.11, 3.18, 3.2]}, "next_atom_beyond_those_A": 3.88, "Voronoi_volume_A3": 15.8, "from_the_nearest_W_site_A": 0.09, "Bader_charge_e": -0.42}, "emptiest_W_site_before_it_was_emptied": {"height_A": 1.12, "neighbours_A": {"W": [2.72, 2.72, 2.72, 2.73, 2.74, 2.74, 2.76, 2.8, 3.15, 3.16, 3.17, 3.17, 3.21]}, "next_atom_beyond_those_A": 3.87, "Voronoi_volume_A3": 16.1}, "nearest_atom_to_that_site_now_A": 2.58, "Si_to_that_A": 4.39, "over_the_lowest_form_eV": {"r²SCAN": 0.55}}], "lowest_form_over_the_lowest_state_of_Si_here_eV": {"r²SCAN": 2.6, "PBEsol": 2.6, "RPBE": 2.38}, "main_hops": [{"hop": 1, "between_forms": ["C", "G"], "atoms_that_move_A": [["W", 2.59], ["Si", 1.04]], "Si_at_the_top": {"height_A": 1.14, "neighbours_A": {"W": [2.66, 2.66, 2.68, 2.73, 2.81, 2.84, 2.87, 2.99, 3.08, 3.11, 3.22, 3.23, 3.25]}, "next_atom_beyond_those_A": 3.71, "Voronoi_volume_A3": 16.9, "Bader_charge_e": -0.38}, "top_over_its_two_ends_eV": {"r²SCAN": [1.59, 1.12]}, "top_over_the_lowest_form_eV": {"r²SCAN": 1.67}}, {"hop": 2, "between_forms": ["A", "G"], "atoms_that_move_A": [["W", 2.67]], "W_at_the_top": {"height_A": 1.06, "neighbours_A": {"W": [2.64, 2.65, 2.68, 2.77, 2.83, 2.85, 3.02, 3.08], "Si": [3.02]}, "next_atom_beyond_those_A": 3.54, "Voronoi_volume_A3": 19.1, "Bader_charge_e": 0.08}, "top_over_its_two_ends_eV": {"r²SCAN": [1.91, 1.37]}, "top_over_the_lowest_form_eV": {"r²SCAN": 1.91}}, {"hop": 3, "between_forms": ["C", "one that isn't listed"], "atoms_that_move_A": [["W", 2.42], ["Si", 0.93]], "Si_at_the_top": {"height_A": 1.1, "neighbours_A": {"W": [2.6, 2.66, 2.66, 2.79, 2.84, 2.9, 2.91, 2.96, 3.05, 3.06, 3.06, 3.28, 3.3]}, "next_atom_beyond_those_A": 4.04, "Voronoi_volume_A3": 16.7, "Bader_charge_e": -0.43}, "top_over_the_lowest_form_eV": {"r²SCAN": 1.95}}, {"hop": 4, "between_forms": ["B", "one that isn't listed"], "atoms_that_move_A": [["W", 2.42], ["Si", 0.94]], "Si_at_the_top": {"height_A": 1.1, "neighbours_A": {"W": [2.6, 2.65, 2.66, 2.79, 2.84, 2.89, 2.91, 2.96, 3.05, 3.07, 3.07, 3.28, 3.29]}, "next_atom_beyond_those_A": 4.03, "Voronoi_volume_A3": 16.7, "Bader_charge_e": -0.43}, "top_over_the_lowest_form_eV": {"r²SCAN": 1.95}}, {"hop": 5, "between_forms": ["one that isn't listed", "one that isn't listed"], "atoms_that_move_A": [["W", 2.42], ["Si", 0.9]], "Si_at_the_top": {"height_A": 1.26, "neighbours_A": {"W": [2.6, 2.65, 2.66, 2.78, 2.84, 2.89, 2.91, 2.96, 3.06, 3.07, 3.07, 3.28, 3.29]}, "next_atom_beyond_those_A": 4.03, "Voronoi_volume_A3": 16.7, "Bader_charge_e": -0.43}, "top_over_the_lowest_form_eV": {"r²SCAN": 1.97}}, {"hop": 6, "between_forms": ["E", "F"], "atoms_that_move_A": [["W", 2.41], ["Si", 0.9]], "Si_at_the_top": {"height_A": 1.26, "neighbours_A": {"W": [2.6, 2.65, 2.66, 2.79, 2.84, 2.89, 2.91, 2.96, 3.06, 3.07, 3.07, 3.28, 3.29]}, "next_atom_beyond_those_A": 4.03, "Voronoi_volume_A3": 16.7, "Bader_charge_e": -0.43}, "top_over_its_two_ends_eV": {"r²SCAN": [1.85, 1.47]}, "top_over_the_lowest_form_eV": {"r²SCAN": 1.97}}], "lowest_route_along_[1-12]": {"hops_in_a_repeat": 40, "repeat_A": {"[1-12]": 7.76, "[1-1-1]": 2.74}, "highest_hop": 6, "migration_barrier_eV": {"r²SCAN": 1.97, "PBEsol": 1.81, "RPBE": 1.75}}, "lowest_route_along_[1-1-1]": {"hops_in_a_repeat": 5, "repeat_A": {"[1-12]": 0.0, "[1-1-1]": 2.74}, "highest_hop": 2, "migration_barrier_eV": {"r²SCAN": 1.91, "PBEsol": 1.81, "RPBE": 1.75}}}, {"defect": "Si as an interstitial, or on a site beside an interstitial W atom", "not_calculated": "The learned potential put this defect's forms, and any routes that it found, over 1 eV above another's."}], "result": {"in the perfect crystal": {"carried_in_r²SCAN_by": "Si in place of W, with one W vacancy", "activation_energy_eV": {"r²SCAN": 5.25, "PBEsol": 4.98, "RPBE": 4.69}}, "along [1-12]": {"carried_in_r²SCAN_by": "Si in place of W, with one W vacancy", "activation_energy_eV": {"r²SCAN": 4.57, "PBEsol": 4.41, "RPBE": 4.13}}, "along [1-1-1]": {"carried_in_r²SCAN_by": "Si in place of W, with one W vacancy", "activation_energy_eV": {"r²SCAN": 4.51, "PBEsol": 4.41, "RPBE": 4.13}}, "segregation_energy_eV_negative_if_bound": {"r²SCAN": -0.34, "PBEsol": -0.27, "RPBE": -0.31}, "easiest_top_over_the_lowest_state_in_the_perfect_crystal_eV": {"r²SCAN": 4.16, "PBEsol": 4.14, "RPBE": 3.82}, "easiest_direction_less_the_perfect_crystal_eV": {"r²SCAN": -0.74, "PBEsol": -0.57, "RPBE": -0.56}, "agreement": "The methods agree on the sign. In r²SCAN, PBEsol and RPBE the activation energy is lower along the boundary. They span 0.18 eV, or 24% of the largest.", "with_the_segregation_energy_counted": {"about": "That difference plus the segregation energy is the change in the activation energy of the flux of Si, while it's dilute and in equilibrium with the perfect crystal. A strongly bound one soon fills its sites, and then gains less.", "easiest_direction_less_the_perfect_crystal_eV": {"r²SCAN": -1.09, "PBEsol": -0.84, "RPBE": -0.87}, "agreement": "The methods agree on the sign. In r²SCAN, PBEsol and RPBE that flux has a lower activation energy along the boundary. They span 0.25 eV, or 23% of the largest."}, "log10_rates": {"about": "The common logarithm of (kT/h) exp(−E/kT), per second, with that activation energy as E. The prefactor is assumed, and entropies and correlation are left out, so it may be off by a few powers of ten.", "at_100_C": {"easiest direction": {"r²SCAN": -48.0, "PBEsol": -46.7, "RPBE": -42.9, "spread": 5.1}, "perfect crystal": {"r²SCAN": -58.0, "PBEsol": -54.4, "RPBE": -50.5, "spread": 7.5}}, "at_400_C": {"easiest direction": {"r²SCAN": -20.6, "PBEsol": -19.9, "RPBE": -17.8, "spread": 2.8}, "perfect crystal": {"r²SCAN": -26.2, "PBEsol": -24.1, "RPBE": -22.0, "spread": 4.2}}}}, "structures": {"of": "Si in place of W, with one W vacancy, at the boundary, relaxed in r²SCAN", "cell_A": [[7.7624, 5.4888, 0.0], [-7.7624, 5.4888, 0.0], [3.8812, 0.0, 29.2921]], "boundary_at_z_A": 14.65, "symbols": "W W W W W W W W W W W W W W W W W W W W W W W W W W W W W W W W W W W W W W W W W W W W W W W W W W W W W W W W W W W W W W W W W W W W W W W W W W W W W W W W W W W W W W W W W W W W W W W W W W W W W W W W W W W W W W W W W W W W W W W W W W W W W W W W W W W W W W W W W W W W W W W W W W W W W W W W W W Si", "lowest_form_A": [[10.36, 1.82, 26.9], [5.17, 0.93, 26.9], [7.76, 0.0, 26.98], [3.88, 0.0, 29.22], [6.48, 0.93, 29.29], [9.05, 1.82, 29.29], [10.36, 4.56, 26.9], [5.17, 3.67, 26.9], [7.76, 2.74, 26.98], [3.88, 2.74, 29.22], [6.48, 3.67, 29.29], [9.05, 4.56, 29.29], [10.36, 7.31, 26.9], [5.17, 6.42, 26.9], [7.76, 5.49, 26.98], [3.88, 5.49, 29.22], [6.48, 6.42, 29.29], [9.05, 7.31, 29.29], [10.36, 10.05, 26.9], [5.17, 9.16, 26.9], [7.76, 8.23, 26.98], [3.88, 8.23, 29.22], [6.48, 9.16, 29.29], [9.05, 10.05, 29.29], [1.29, 1.83, 2.21], [6.47, 0.92, 2.21], [3.88, 0.0, 2.23], [7.76, 0.01, 4.45], [5.17, 1.84, 4.46], [2.58, 0.93, 4.46], [6.47, 0.93, 6.71], [1.29, 1.84, 6.7], [3.88, 0.02, 6.7], [2.58, 0.94, 8.95], [5.17, 1.85, 8.95], [7.76, 0.02, 8.96], [3.89, 0.03, 11.18], [6.47, 0.94, 11.21], [9.05, 1.85, 11.21], [5.2, 1.85, 13.49], [2.6, 0.96, 13.38], [7.75, 0.02, 13.52], [3.87, -0.01, 15.69], [2.59, 1.8, 17.95], [5.18, 0.9, 17.94], [7.76, 0.01, 17.92], [3.89, -0.02, 20.18], [6.46, 1.82, 20.2], [9.06, 0.9, 20.19], [5.18, 0.91, 22.44], [10.35, 1.82, 22.43], [7.76, -0.01, 22.44], [3.88, -0.0, 24.67], [9.05, 0.91, 24.69], [6.47, 1.82, 24.68], [1.29, 4.58, 2.21], [6.47, 3.66, 2.21], [3.88, 2.75, 2.23], [7.76, 2.75, 4.45], [5.17, 4.58, 4.46], [2.58, 3.67, 4.46], [6.47, 3.67, 6.71], [1.29, 4.59, 6.71], [3.88, 2.76, 6.71], [2.58, 3.68, 8.95], [5.17, 4.59, 8.95], [7.76, 2.76, 8.96], [3.89, 2.77, 11.19], [6.46, 3.68, 11.2], [9.04, 4.59, 11.18], [5.15, 4.61, 13.4], [2.59, 3.7, 13.41], [7.75, 2.78, 13.46], [3.9, 2.72, 15.69], [9.02, 3.58, 15.76], [6.49, 4.5, 15.77], [2.58, 4.57, 17.94], [5.18, 3.62, 17.94], [7.78, 2.71, 17.98], [3.88, 2.74, 20.19], [6.47, 4.56, 20.2], [9.06, 3.65, 20.2], [5.18, 3.65, 22.44], [10.35, 4.56, 22.44], [7.76, 2.74, 22.45], [3.88, 2.74, 24.67], [9.06, 3.65, 24.68], [6.47, 4.57, 24.69], [1.29, 7.32, 2.21], [6.47, 6.41, 2.21], [3.88, 5.49, 2.23], [7.76, 5.5, 4.45], [5.17, 7.32, 4.46], [2.58, 6.42, 4.46], [6.47, 6.42, 6.71], [1.29, 7.33, 6.71], [3.88, 5.5, 6.71], [2.58, 6.42, 8.95], [5.17, 7.33, 8.95], [7.76, 5.51, 8.95], [3.86, 5.51, 11.19], [6.46, 6.43, 11.18], [9.05, 7.34, 11.18], [5.14, 7.33, 13.38], [2.54, 6.45, 13.5], [7.76, 5.52, 13.45], [3.88, 5.48, 15.67], [9.05, 6.36, 15.74], [6.48, 7.26, 15.74], [2.58, 7.28, 17.92], [5.17, 6.39, 17.96], [7.76, 5.47, 17.97], [3.89, 5.47, 20.18], [6.47, 7.31, 20.19], [9.06, 6.39, 20.2], [5.18, 6.4, 22.44], [10.35, 7.31, 22.43], [7.76, 5.48, 22.44], [3.88, 5.49, 24.67], [9.05, 6.4, 24.69], [6.47, 7.31, 24.68], [1.29, 10.07, 2.21], [6.47, 9.15, 2.21], [3.88, 8.24, 2.23], [7.76, 8.24, 4.45], [5.17, 10.07, 4.46], [2.58, 9.16, 4.46], [6.47, 9.16, 6.71], [1.29, 10.08, 6.7], [3.88, 8.25, 6.7], [2.58, 9.17, 8.95], [5.17, 10.08, 8.95], [7.76, 8.26, 8.95], [3.86, 8.25, 11.18], [6.47, 9.17, 11.19], [9.04, 10.09, 11.21], [5.15, 10.06, 13.38], [2.59, 9.19, 13.4], [7.75, 8.25, 13.46], [3.88, 8.2, 15.7], [9.04, 9.16, 15.77], [6.49, 10.03, 15.75], [2.59, 10.03, 17.95], [5.18, 9.13, 17.95], [7.77, 8.21, 17.96], [3.88, 8.22, 20.18], [6.48, 10.05, 20.18], [9.06, 9.14, 20.19], [5.18, 9.14, 22.44], [10.35, 10.05, 22.44], [7.76, 8.23, 22.44], [3.88, 8.23, 24.67], [9.05, 9.14, 24.68], [6.47, 10.06, 24.68], [6.76, 1.71, 15.78]], "top_of_the_easiest_route_A": [[10.36, 1.82, 26.9], [5.17, 0.93, 26.9], [7.76, 0.0, 26.98], [3.88, 0.0, 29.22], [6.48, 0.93, 29.29], [9.05, 1.82, 29.29], [10.36, 4.56, 26.9], [5.17, 3.67, 26.9], [7.76, 2.74, 26.98], [3.88, 2.74, 29.22], [6.48, 3.67, 29.29], [9.05, 4.56, 29.29], [10.36, 7.31, 26.9], [5.17, 6.42, 26.9], [7.76, 5.49, 26.98], [3.88, 5.49, 29.22], [6.48, 6.42, 29.29], [9.05, 7.31, 29.29], [10.36, 10.05, 26.9], [5.17, 9.16, 26.9], [7.76, 8.23, 26.98], [3.88, 8.23, 29.22], [6.48, 9.16, 29.29], [9.05, 10.05, 29.29], [1.29, 1.85, 2.21], [6.47, 0.94, 2.21], [3.88, 0.02, 2.23], [7.76, 0.04, 4.45], [5.17, 1.87, 4.46], [2.58, 0.96, 4.46], [6.46, 0.98, 6.7], [1.28, 1.9, 6.7], [3.87, 0.07, 6.7], [2.57, 1.01, 8.95], [5.16, 1.92, 8.95], [7.75, 0.09, 8.95], [3.87, 0.12, 11.18], [6.44, 1.02, 11.18], [9.04, 1.95, 11.18], [5.16, 1.96, 13.49], [2.58, 1.07, 13.39], [7.71, 0.16, 13.42], [3.87, -0.04, 15.7], [2.58, 1.75, 17.95], [5.17, 0.84, 17.94], [7.72, -0.11, 17.98], [3.88, -0.07, 20.18], [6.46, 1.76, 20.2], [9.06, 0.84, 20.2], [5.18, 0.87, 22.44], [10.35, 1.78, 22.44], [7.76, -0.04, 22.45], [3.88, -0.02, 24.67], [9.05, 0.89, 24.69], [6.47, 1.8, 24.69], [1.29, 4.6, 2.21], [6.47, 3.68, 2.21], [3.88, 2.77, 2.23], [7.76, 2.79, 4.45], [5.17, 4.62, 4.46], [2.58, 3.71, 4.46], [6.46, 3.73, 6.7], [1.28, 4.64, 6.7], [3.87, 2.81, 6.71], [2.57, 3.75, 8.95], [5.16, 4.66, 8.95], [7.74, 2.83, 8.95], [3.86, 2.86, 11.2], [6.45, 3.76, 11.19], [9.03, 4.69, 11.18], [5.15, 4.7, 13.39], [2.54, 3.81, 13.49], [7.73, 2.87, 13.43], [3.82, 2.76, 15.69], [9.02, 3.52, 15.75], [6.49, 4.4, 15.74], [2.61, 4.49, 17.97], [5.18, 3.56, 17.95], [7.77, 2.63, 17.95], [3.88, 2.68, 20.2], [6.48, 4.5, 20.19], [9.06, 3.59, 20.19], [5.18, 3.62, 22.44], [10.35, 4.53, 22.44], [7.76, 2.7, 22.44], [3.88, 2.72, 24.67], [9.05, 3.64, 24.69], [6.47, 4.55, 24.68], [1.29, 7.34, 2.21], [6.47, 6.43, 2.21], [3.88, 5.51, 2.23], [7.76, 5.53, 4.45], [5.17, 7.36, 4.46], [2.58, 6.45, 4.46], [6.46, 6.47, 6.7], [1.28, 7.39, 6.7], [3.87, 5.56, 6.7], [2.57, 6.49, 8.95], [5.16, 7.41, 8.95], [7.75, 5.58, 8.95], [3.85, 5.6, 11.18], [6.46, 6.52, 11.19], [9.03, 7.44, 11.2], [5.16, 7.44, 13.4], [2.57, 6.58, 13.42], [7.75, 5.62, 13.44], [3.98, 5.45, 15.7], [9.05, 6.29, 15.76], [6.5, 7.19, 15.77], [2.57, 7.2, 17.93], [5.19, 6.33, 17.97], [7.77, 5.4, 17.97], [3.89, 5.42, 20.2], [6.48, 7.26, 20.19], [9.06, 6.33, 20.19], [5.18, 6.36, 22.44], [10.35, 7.27, 22.44], [7.76, 5.44, 22.44], [3.88, 5.47, 24.67], [9.05, 6.38, 24.69], [6.47, 7.3, 24.69], [1.29, 10.09, 2.21], [6.47, 9.17, 2.21], [3.88, 8.26, 2.23], [7.75, 8.28, 4.45], [5.17, 10.11, 4.46], [2.58, 9.2, 4.46], [6.46, 9.22, 6.7], [1.28, 10.13, 6.7], [3.87, 8.3, 6.7], [2.57, 9.24, 8.95], [5.16, 10.15, 8.94], [7.75, 8.33, 8.96], [3.86, 8.35, 11.17], [6.46, 9.26, 11.19], [9.04, 10.18, 11.21], [5.14, 10.18, 13.38], [2.57, 9.31, 13.39], [7.76, 8.36, 13.52], [3.86, 8.16, 15.7], [9.1, 10.95, 15.71], [6.45, 9.91, 15.73], [2.59, 9.96, 17.95], [5.16, 9.06, 17.95], [7.8, 8.16, 17.93], [3.88, 8.16, 20.18], [6.46, 10.0, 20.2], [9.05, 9.08, 20.19], [5.17, 9.1, 22.44], [10.35, 10.02, 22.44], [7.76, 8.19, 22.44], [3.88, 8.21, 24.67], [9.05, 9.12, 24.69], [6.47, 10.04, 24.69], [6.59, 1.64, 15.76]]}, "run_times": ["search for forms and paths on the learned potential PET-MAD, 16 runs (127 to 156 atoms): 2 to 1,376 s each on 8 vCPUs (AMD EPYC, Intel Xeon).", "search for forms and paths on the learned potential PET-MAD, 2 runs (155 to 157 atoms): 1,797 to 4,793 s each on 16 vCPUs (Intel Xeon).", "force constants on the learned potential PET-MAD, from which DFT's optimiser starts, 23 runs (155 to 156 atoms): 33 to 218 s each on 8 vCPUs (AMD EPYC, Intel Xeon).", "r²SCAN relaxations of forms, paths and saddles in the DFT code, 25 runs (155 to 156 atoms): 12 to 144 s each on one H100.", "r²SCAN single point, with a search for lower electronic states, in the DFT code, 19 runs (127 to 156 atoms): 30 to 58 s each on one H100.", "PBEsol stresses of the perfect crystal, for its lattice, in the DFT code (1 atoms): 4 s on 16 vCPUs (AMD EPYC).", "PBEsol single point, with a search for lower electronic states, in the DFT code, 8 runs (127 to 156 atoms): 13 to 39 s each on one H100.", "RPBE stresses of the perfect crystal, for its lattice, in the DFT code (1 atoms): 5 s on 16 vCPUs (AMD EPYC).", "RPBE single point, with a search for lower electronic states, in the DFT code, 8 runs (127 to 156 atoms): 16 to 30 s each on one H100.", "r²SCAN single point, with a search for lower electronic states, in the DFT code, 2 runs (128 to 156 atoms): 241 to 2,788 s each on 16 vCPUs (AMD EPYC, Intel Xeon).", "PBEsol single point, with a search for lower electronic states, in the DFT code, 2 runs (128 to 156 atoms): 88 to 449 s each on 16 vCPUs (AMD EPYC).", "RPBE single point, with a search for lower electronic states, in the DFT code, 2 runs (128 to 156 atoms): 81 to 532 s each on 16 vCPUs (AMD EPYC, Intel Xeon).", "r²SCAN relaxations of forms, paths and saddles in the DFT code, 5 runs (127 to 128 atoms): 395 to 624 s each on 8 vCPUs (Intel Xeon)."]}